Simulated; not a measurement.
{"material": "Fd-3m Si(110) on Fd-3m Ca₂Nb₂O₇(110)", "family": "junctions of semiconductors and insulators", "design": {"substrate": "Ca2Nb2O7", "film": "Si", "fit": 1}, "method": "One abrupt interface between two stoichiometric slabs in vacuum, at 0 K, with the film strained to the substrate. Each crystal was relaxed beforehand in r²SCAN+rVV10 in VASP. The learned potential PET-MAD ranked its faces and endings, and with D3 chose the arrangement, and but for a ferromagnet set the film's thinning and inner displacements and each slab's far face, which DFT holds as they are. r²SCAN+rVV10 in our DFT code (PAW, 480 eV, dipole correction) relaxed up to 6 Å on each side of the interface, and the same atoms of each slab alone, for up to three pairs of endings. The values are those of the pair with the highest work of separation less what its two cuts cost in the potential. Band edges are those of the unstrained bulk crystals in HSE06, plus any spin–orbit shift from r²SCAN in VASP, lined up by the atoms' potentials in each slab's middle, and followed to the interface along any field there.", "check_against_measurements": {"summary": "The valence offsets were compared with published measurements on 103 pairs, whatever face was measured, and the conduction offsets on 40, many of them derived from measured gaps. They were 0.91 and 0.93 eV off (root mean square). Half of the valence offsets were within 0.38 eV, but 19 missed by over 1 eV, and the worst by 3.9 eV. Sorted afterwards, those with a face that is said to be made neutral by a partly filled plane, or with a warning of a field, did no better than predicting no change, and those with a gap of over 6 eV were about 1.2 eV off. The work and the dipole are unchecked. About a fifth of the library was added after this comparison: most of its magnets, ordered alloys and semimetals, every crystal of over 24 atoms, and those with Pr, Nd or a noble gas.", "properties": {"valence offset": {"bar": "missed, with a mean error in a change of 0.92 eV, against a bar of 0.35 and 1.76 for predicting no change", "least_change_taken_as_resolved": "0.95 eV"}, "conduction offset": {"bar": "missed, with a mean error in a change of 0.70 eV, against a bar of 0.35 and 1.42 for predicting no change", "least_change_taken_as_resolved": "0.95 eV"}}}, "warnings": ["Nothing tests whether the two crystals would react, or whether this interface could be grown. Other faces, endings or oxygen contents can give very different values."], "caution": "Some of these results are doubtful; see the notes after them.", "substrate": {"formula": "Ca2Nb2O7", "space_group": "Fd-3m", "lattice_lengths_A": [10.415, 10.415, 10.415], "face": "(110)", "cells_in_the_ending": 1, "outer_planes_before_relaxing": "O₂, CaNb at 0.4 Å, O₂ at 0.8 Å, Ca₂Nb₂O₆ at 2.3 Å", "hse06_gap_eV": 2.93, "spin_orbit_coupling_included": true, "bare_ionisation_energy_eV": 6.07, "bare_electron_affinity_eV": 3.14}, "film": {"formula": "Si", "space_group": "Fd-3m", "lattice_lengths_A": [5.431, 5.431, 5.431], "face": "(110)", "cells_in_the_ending": 1, "outer_planes_before_relaxing": "Si₂, Si₂ at 1.9 Å", "hse06_gap_eV": 1.12, "spin_orbit_coupling_included": false, "bare_ionisation_energy_eV": 4.82, "bare_electron_affinity_eV": 3.7}, "fit": "4 cells of Si(110) on 1 of Ca₂Nb₂O₇(110), with [1-10] along [1-10], in 76.7 Å² and 214 atoms; the film is strained by −4.1% and −4.1% in the plane and +2.8% along its normal", "values": {"valence_offset_eV": 2.41, "conduction_offset_eV": 0.6, "work_of_separation_J_per_m2": 1.04, "shortest_distance_across_A": 1.73, "interface_dipole_eV": 1.16, "alignment": "staggered (type II), with the lower conduction edge in Ca₂Nb₂O₇ and the higher valence edge in Si"}, "standard_errors": {}, "definitions": {"valence_offset_eV": "The film's valence edge less the substrate's.", "conduction_offset_eV": "The film's conduction edge less the substrate's.", "work_of_separation_J_per_m2": "The energy to part the interface into two relaxed slabs, with the film still strained.", "shortest_distance_across_A": "The shortest distance between an atom of the substrate and one of the film.", "interface_dipole_eV": "How far joining raises the film's levels against the substrate's, from where a common vacuum level puts them."}, "search": ["the learned potential PET-MAD, with D3's dispersion, relaxed 32 placings, and has a work of separation of 1.11 J/m² for this one", "Ca₂Nb₂O₇ ends, before relaxing and in one cell of its face, in O₂, CaNb at 0.4 Å, O₂ at 0.8 Å, Ca₂Nb₂O₆ at 2.3 Å", "Si ends, before relaxing and in one cell of its face, in Si₂, Si₂ at 1.9 Å"], "other_endings": [], "bonding": "shortest distance across 1.73 Å (Si–O, the film's atom first); contacts within 1.17 times their covalent radii and 0.7 Å of both atoms' shortest: Si–O 2.6 per nm² at 1.73 Å, Si–Nb 1.3 per nm² at 2.77 Å, Si–Ca 1.3 per nm² at 2.93 Å", "structure": {"cell_A": [[7.365, 0.0, 0.0], [0.0, 10.415, 0.0], [0.0, 0.0, 57.6]], "symbols": "O O Ca Nb O O Ca Ca Nb Nb O O O O O O O O O O Ca Ca Nb Nb O O O O Ca Ca Nb Nb O O O O O O O O O O Ca Ca Nb Nb O O O O Ca Ca Nb Nb O O O O O O O O O O Ca Ca Nb Nb O O O O Ca Ca Nb Nb O O O O O O O O O O Ca Ca Nb Nb O O O O Ca Ca Nb Nb O O O O O O O O Ca Nb O O Si Si Si Si Si Si Si Si Si Si Si Si Si Si Si Si Si Si Si Si Si Si Si Si H H Si Si Si Si Si Si Si Si Si Si Si Si Si Si Si Si Si Si Si Si Si Si Si Si H H Si Si Si Si Si Si Si Si Si Si Si Si Si Si Si Si Si Si Si Si Si Si Si Si H H Si Si Si Si Si Si Si Si Si Si Si Si Si Si Si Si Si Si Si Si Si Si Si Si H H", "substrate_atoms": 110, "positions_from_the_learned_potential_A": [[5.86, 2.87, 6.81], [1.49, 2.87, 6.81], [3.67, 4.01, 7.36], [7.36, 3.79, 7.31], [1.39, 5.42, 7.57], [5.99, 5.42, 7.57], [1.87, 1.32, 9.01], [5.48, 1.32, 9.02], [1.74, 6.42, 9.13], [5.61, 6.42, 9.13], [3.68, 2.78, 9.08], [7.36, 0.31, 9.28], [0.0, 7.29, 9.04], [3.68, 6.15, 8.76], [0.0, 3.28, 9.12], [3.68, 10.12, 9.07], [1.47, 5.23, 10.52], [2.25, 7.93, 10.29], [5.12, 7.93, 10.29], [5.89, 5.23, 10.52], [0.0, 9.17, 10.82], [3.68, 3.81, 11.05], [7.36, 3.81, 11.0], [3.68, 9.24, 10.67], [5.9, 2.68, 11.32], [5.1, 0.07, 11.35], [2.26, 0.07, 11.34], [1.46, 2.67, 11.32], [5.52, 6.51, 12.75], [1.84, 6.51, 12.75], [5.52, 1.3, 12.75], [1.84, 1.3, 12.75], [0.0, 7.81, 12.75], [3.68, 5.21, 12.75], [3.68, 2.01, 12.75], [0.0, 0.6, 12.75], [3.68, 8.41, 12.75], [0.0, 4.61, 12.75], [5.1, 0.0, 14.17], [5.94, 2.6, 14.17], [1.42, 2.6, 14.17], [2.26, 0.0, 14.17], [3.68, 3.91, 14.59], [0.0, 9.11, 14.59], [3.68, 9.11, 14.59], [0.0, 3.91, 14.59], [2.26, 7.81, 15.01], [1.42, 5.21, 15.01], [5.94, 5.21, 15.01], [5.1, 7.81, 15.01], [1.84, 1.3, 16.43], [5.52, 1.3, 16.43], [1.84, 6.51, 16.43], [5.52, 6.51, 16.43], [3.68, 2.6, 16.43], [0.0, 0.0, 16.43], [0.0, 7.22, 16.43], [3.68, 5.8, 16.43], [0.0, 3.2, 16.43], [3.68, 9.82, 16.43], [1.42, 5.21, 17.85], [2.26, 7.81, 17.85], [5.1, 7.81, 17.85], [5.94, 5.21, 17.85], [0.0, 9.11, 18.27], [3.68, 3.91, 18.27], [0.0, 3.91, 18.27], [3.68, 9.11, 18.27], [5.94, 2.6, 18.69], [5.1, 0.0, 18.69], [2.26, 0.0, 18.69], [1.42, 2.6, 18.69], [5.48, 6.62, 20.0], [1.88, 6.62, 20.0], [5.55, 1.25, 20.04], [1.91, 1.28, 20.04], [7.36, 7.85, 20.15], [3.68, 5.25, 20.09], [3.69, 2.07, 20.1], [0.01, 0.66, 20.11], [3.68, 8.49, 20.12], [0.0, 4.59, 20.16], [5.11, 0.07, 21.52], [5.91, 2.62, 21.58], [1.45, 2.62, 21.58], [2.25, 0.07, 21.53], [3.69, 3.81, 21.78], [0.0, 9.21, 22.02], [3.68, 9.31, 22.16], [0.0, 3.75, 21.89], [2.24, 7.95, 22.48], [1.51, 5.23, 22.28], [5.85, 5.23, 22.28], [5.12, 7.95, 22.49], [1.88, 1.31, 23.73], [5.48, 1.31, 23.74], [1.77, 6.46, 23.59], [5.59, 6.46, 23.59], [3.68, 2.81, 23.82], [7.36, 0.31, 23.58], [0.0, 7.25, 23.83], [3.68, 6.23, 24.04], [0.0, 3.38, 23.89], [3.68, 10.11, 23.79], [1.48, 5.34, 25.15], [5.89, 5.33, 25.15], [3.69, 4.18, 25.48], [0.0, 4.16, 25.67], [5.93, 3.04, 26.52], [1.43, 3.05, 26.53], [1.84, 3.49, 49.64], [3.69, 4.86, 49.63], [3.69, 0.88, 47.66], [1.84, 2.26, 47.66], [1.84, 3.49, 45.69], [3.68, 4.85, 45.69], [3.68, 0.89, 43.73], [1.84, 2.24, 43.73], [1.84, 3.49, 41.75], [3.68, 4.85, 41.76], [3.68, 0.89, 39.78], [1.84, 2.24, 39.78], [1.84, 3.49, 37.81], [3.68, 4.85, 37.81], [3.68, 0.89, 35.83], [1.84, 2.24, 35.84], [1.84, 3.49, 33.86], [3.68, 4.85, 33.86], [3.68, 0.89, 31.89], [1.85, 2.26, 31.87], [1.81, 3.43, 29.84], [3.68, 4.8, 29.85], [3.68, 1.0, 27.93], [1.62, 2.05, 27.87], [1.85, 2.55, 50.79], [3.69, 5.8, 50.79], [1.84, 8.7, 49.64], [3.69, 10.07, 49.63], [3.69, 6.09, 47.66], [1.84, 7.46, 47.66], [1.84, 8.7, 45.69], [3.68, 10.06, 45.69], [3.68, 6.09, 43.73], [1.84, 7.45, 43.73], [1.84, 8.7, 41.75], [3.68, 10.06, 41.76], [3.68, 6.09, 39.78], [1.84, 7.45, 39.78], [1.84, 8.7, 37.81], [3.68, 10.06, 37.81], [3.68, 6.09, 35.83], [1.84, 7.45, 35.84], [1.84, 8.7, 33.86], [3.68, 10.06, 33.86], [3.68, 6.04, 31.86], [1.86, 7.44, 31.92], [1.83, 8.76, 30.0], [3.68, 10.12, 29.86], [3.68, 6.01, 27.81], [1.82, 7.19, 28.34], [1.85, 7.76, 50.79], [3.69, 0.59, 50.79], [5.53, 3.49, 49.64], [0.0, 4.86, 49.63], [0.0, 0.88, 47.66], [5.53, 2.26, 47.66], [5.52, 3.49, 45.69], [0.0, 4.85, 45.69], [7.36, 0.89, 43.73], [5.52, 2.24, 43.73], [5.52, 3.49, 41.75], [7.36, 4.85, 41.76], [7.36, 0.89, 39.78], [5.52, 2.24, 39.78], [5.52, 3.49, 37.81], [7.36, 4.85, 37.81], [7.36, 0.89, 35.83], [5.52, 2.24, 35.84], [5.52, 3.49, 33.86], [7.36, 4.85, 33.86], [7.36, 0.91, 31.91], [5.52, 2.27, 31.87], [5.56, 3.43, 29.84], [0.0, 4.87, 29.89], [0.0, 0.4, 27.71], [5.75, 2.05, 27.87], [5.53, 2.55, 50.79], [0.0, 5.8, 50.79], [5.53, 8.7, 49.64], [0.0, 10.07, 49.63], [0.0, 6.09, 47.66], [5.53, 7.46, 47.66], [5.52, 8.7, 45.69], [0.0, 10.06, 45.69], [7.36, 6.09, 43.73], [5.52, 7.45, 43.73], [5.52, 8.7, 41.75], [7.36, 10.06, 41.76], [7.36, 6.09, 39.78], [5.52, 7.45, 39.78], [5.52, 8.7, 37.81], [7.36, 10.06, 37.81], [7.36, 6.09, 35.83], [5.52, 7.45, 35.84], [5.52, 8.7, 33.86], [7.36, 10.06, 33.86], [0.0, 6.09, 31.89], [5.5, 7.44, 31.92], [5.53, 8.76, 30.0], [7.36, 10.12, 29.92], [7.36, 5.97, 27.78], [5.54, 7.19, 28.34], [5.53, 7.76, 50.79], [0.0, 0.59, 50.79]], "relaxed_positions_A": [[5.86, 2.87, 6.81], [1.49, 2.87, 6.81], [3.67, 4.01, 7.36], [7.36, 3.79, 7.31], [1.39, 5.42, 7.57], [5.99, 5.42, 7.57], [1.87, 1.32, 9.01], [5.48, 1.32, 9.02], [1.74, 6.42, 9.13], [5.61, 6.42, 9.13], [3.68, 2.78, 9.08], [7.36, 0.31, 9.28], [0.0, 7.29, 9.04], [3.68, 6.15, 8.76], [0.0, 3.28, 9.12], [3.68, 10.12, 9.07], [1.47, 5.23, 10.52], [2.25, 7.93, 10.29], [5.12, 7.93, 10.29], [5.89, 5.23, 10.52], [0.0, 9.17, 10.82], [3.68, 3.81, 11.05], [7.36, 3.81, 11.0], [3.68, 9.24, 10.67], [5.9, 2.68, 11.32], [5.1, 0.07, 11.35], [2.26, 0.07, 11.34], [1.46, 2.67, 11.32], [5.52, 6.51, 12.75], [1.84, 6.51, 12.75], [5.52, 1.3, 12.75], [1.84, 1.3, 12.75], [0.0, 7.81, 12.75], [3.68, 5.21, 12.75], [3.68, 2.01, 12.75], [0.0, 0.6, 12.75], [3.68, 8.41, 12.75], [0.0, 4.61, 12.75], [5.1, 0.0, 14.17], [5.94, 2.6, 14.17], [1.42, 2.6, 14.17], [2.26, 0.0, 14.17], [3.68, 3.91, 14.59], [0.0, 9.11, 14.59], [3.68, 9.11, 14.59], [0.0, 3.91, 14.59], [2.26, 7.81, 15.01], [1.42, 5.21, 15.01], [5.94, 5.21, 15.01], [5.1, 7.81, 15.01], [1.84, 1.3, 16.43], [5.52, 1.3, 16.43], [1.84, 6.51, 16.43], [5.52, 6.51, 16.43], [3.68, 2.6, 16.43], [0.0, 0.0, 16.43], [0.0, 7.22, 16.43], [3.68, 5.8, 16.43], [0.0, 3.2, 16.43], [3.68, 9.82, 16.43], [1.42, 5.21, 17.85], [2.26, 7.81, 17.85], [5.1, 7.81, 17.85], [5.94, 5.21, 17.85], [0.0, 9.11, 18.27], [3.68, 3.91, 18.27], [0.0, 3.91, 18.27], [3.68, 9.11, 18.27], [5.94, 2.6, 18.69], [5.1, 0.0, 18.69], [2.26, 0.0, 18.69], [1.42, 2.6, 18.69], [5.48, 6.61, 20.06], [1.88, 6.62, 20.06], [5.45, 1.27, 20.07], [1.81, 1.24, 20.08], [7.37, 7.84, 20.11], [3.68, 5.25, 20.08], [3.67, 2.06, 20.09], [-0.01, 0.63, 20.1], [3.68, 8.47, 20.09], [-0.0, 4.59, 20.15], [5.1, 0.06, 21.51], [5.92, 2.62, 21.57], [1.45, 2.62, 21.57], [2.28, 0.06, 21.51], [3.67, 3.82, 21.79], [-0.01, 9.17, 22.01], [3.68, 9.21, 22.17], [-0.0, 3.76, 21.92], [2.21, 7.93, 22.42], [1.51, 5.23, 22.28], [5.85, 5.23, 22.28], [5.15, 7.93, 22.41], [1.9, 1.26, 23.77], [5.47, 1.26, 23.77], [1.76, 6.45, 23.63], [5.6, 6.44, 23.63], [3.68, 2.78, 23.8], [7.37, 0.33, 23.5], [-0.0, 7.26, 23.81], [3.68, 6.28, 24.02], [-0.0, 3.43, 23.87], [3.69, 10.04, 23.77], [1.48, 5.32, 25.12], [5.88, 5.32, 25.12], [3.68, 4.12, 25.5], [-0.0, 4.08, 25.74], [5.93, 3.07, 26.55], [1.43, 3.07, 26.55], [1.84, 3.54, 49.6], [3.69, 4.9, 49.6], [3.69, 0.93, 47.62], [1.84, 2.3, 47.62], [1.84, 3.53, 45.66], [3.68, 4.89, 45.66], [3.68, 0.93, 43.69], [1.84, 2.29, 43.69], [1.84, 3.53, 41.72], [3.68, 4.89, 41.72], [3.68, 0.93, 39.74], [1.84, 2.29, 39.74], [1.84, 3.53, 37.77], [3.68, 4.89, 37.77], [3.68, 0.93, 35.8], [1.84, 2.29, 35.8], [1.84, 3.53, 33.82], [3.68, 4.89, 33.82], [3.68, 0.91, 31.82], [1.85, 2.3, 31.83], [1.82, 3.45, 29.79], [3.68, 4.83, 29.8], [3.68, 0.83, 27.65], [1.69, 2.02, 27.9], [1.85, 2.59, 50.76], [3.69, 5.84, 50.76], [1.84, 8.74, 49.6], [3.69, 10.11, 49.6], [3.69, 6.13, 47.62], [1.84, 7.5, 47.62], [1.84, 8.74, 45.66], [3.68, 10.1, 45.66], [3.68, 6.13, 43.69], [1.84, 7.49, 43.69], [1.84, 8.74, 41.72], [3.68, 10.1, 41.72], [3.68, 6.13, 39.74], [1.84, 7.49, 39.74], [1.84, 8.74, 37.77], [3.68, 10.1, 37.77], [3.68, 6.13, 35.8], [1.84, 7.49, 35.8], [1.84, 8.74, 33.82], [3.68, 10.1, 33.82], [3.68, 6.06, 31.81], [1.87, 7.46, 31.89], [1.85, 8.79, 29.98], [3.68, 10.17, 29.75], [3.68, 6.02, 27.73], [1.85, 7.2, 28.33], [1.85, 7.8, 50.76], [3.69, 0.63, 50.76], [5.53, 3.54, 49.6], [0.0, 4.9, 49.6], [0.0, 0.93, 47.62], [5.53, 2.3, 47.62], [5.52, 3.53, 45.66], [0.0, 4.89, 45.66], [7.36, 0.93, 43.69], [5.52, 2.29, 43.69], [5.52, 3.53, 41.72], [7.36, 4.89, 41.72], [7.36, 0.93, 39.74], [5.52, 2.29, 39.74], [5.52, 3.53, 37.77], [7.36, 4.89, 37.77], [7.36, 0.93, 35.8], [5.52, 2.29, 35.8], [5.52, 3.53, 33.82], [7.36, 4.89, 33.82], [7.36, 0.94, 31.85], [5.52, 2.3, 31.83], [5.55, 3.45, 29.79], [-0.0, 4.9, 29.84], [0.0, 0.44, 27.67], [5.68, 2.02, 27.9], [5.53, 2.59, 50.76], [0.0, 5.84, 50.76], [5.53, 8.74, 49.6], [0.0, 10.11, 49.6], [0.0, 6.13, 47.62], [5.53, 7.5, 47.62], [5.52, 8.74, 45.66], [0.0, 10.1, 45.66], [7.36, 6.13, 43.69], [5.52, 7.49, 43.69], [5.52, 8.74, 41.72], [7.36, 10.1, 41.72], [7.36, 6.13, 39.74], [5.52, 7.49, 39.74], [5.52, 8.74, 37.77], [7.36, 10.1, 37.77], [7.36, 6.13, 35.8], [5.52, 7.49, 35.8], [5.52, 8.74, 33.82], [7.36, 10.1, 33.82], [-0.0, 6.13, 31.83], [5.49, 7.46, 31.89], [5.52, 8.79, 29.97], [7.36, 10.13, 29.87], [7.36, 6.01, 27.72], [5.52, 7.2, 28.33], [5.53, 7.8, 50.76], [0.0, 0.63, 50.76]], "largest_force_eV_per_A": 0.028}, "notes_on_the_results": {"known_limit": "An outer plane is only partly filled on Ca₂Nb₂O₇(110) (which keeps O₂ of a plane of O₄). Such a face's bare levels may be far from a real surface's, and so may the line-up where the crystals hardly bond. The comparison with measurements didn't count these among its partly filled polar planes. Our DFT code often warns that a k-mesh, which is shifted off Γ, lacks the crystal's symmetry. For 107 bulk crystals with that warning, the HSE06 gaps were within 0.1 eV of VASP's. Its effect on the slabs is untested. A slab of diamond, Si, Ge or a Si–Ge alloy has its far face, away from the interface, capped with hydrogen, which the counts of atoms include.", "warnings": ["Alone, the slab of Si has states deep in its gap, as a face that isn't fully reconstructed does. Its bare levels, the dipole and the work may therefore be far from a real surface's."]}, "run_times": ["structure search with the learned potential PET-MAD and D3 (214 atoms): 597 s on 16 vCPUs (AMD EPYC).", "r²SCAN+rVV10 potentials and edges of a bulk crystal in our DFT code, 2 runs (2 to 22 atoms): 5 to 12 s each on 16 vCPUs (AMD EPYC, Intel Xeon).", "HSE06 band edges of a bulk crystal in our DFT code (22 atoms): 11 s on 60 vCPUs (AMD EPYC).", "HSE06 band edges of a bulk crystal in our DFT code (2 atoms): 6 s on 16 vCPUs (Intel Xeon).", "r²SCAN+rVV10 relaxation of a slab in our DFT code, 3 runs (104 to 214 atoms): 94 to 410 s each on 16 vCPUs (AMD EPYC, Intel Xeon).", "r²SCAN+rVV10 single point of a slab in our DFT code, 3 runs (104 to 214 atoms): 40 to 201 s each on 16 vCPUs (AMD EPYC, Intel Xeon)."]}